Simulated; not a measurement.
{"film": "amorphous InGaZnO₄ of low density (5.53 g/cm³)", "defect": "one H in an oxygen vacancy", "series": "Single H atoms in oxygen vacancies in amorphous InGaZnO₄ of low density (5.53 g/cm³), from site to site", "method": "Plane-wave PAW DFT in our DFT code, at the one k-point (¼, ¼, ¼) and at the film's own fixed lattice. r²SCAN found the structures, with the middle of a smooth cutoff at 330 eV in the searches and then at 540 eV. HSE06, DD-PBE0 and HISS are single points at those structures, at 510 eV. DD-PBE0 has 1/ε∞ = 0.292 of exact exchange, by the film's calculated ε∞, and HISS is a double range-separated hybrid. An even number of electrons was relaxed without spin, and then tested for a lower magnetic state in r²SCAN, but in the hybrids only at saddles with a narrow gap. \"HSE06, relaxed\" is no single point, but has each structure converged again in HSE06. At each charge DFT relaxed starting structures about the site, and for a full shell that stayed there a learned potential proposed more. The lowest form at the site was taken, which needn't be the lowest in the cell. Where hops were searched, it then settled, step by step, into any lower minimum that it reaches with its electrons kept, either over less than 0.2 eV or, if that minimum is no hop away, by a way no higher than its lowest hop. Values are for the settled form unless they say otherwise. Only forms with the H on metal were searched, and a hydroxyl beside trapped electrons may lie lower. Further electrons count as the defect's if a metal within 4.2 Å of the H has a good share of them, so their trap may be a new bond beside it. Some starts at −1 moved metals or an O by 1 to 3 Å to make room for one, and how fast such a form arises is unknown. The learned potential followed up only the first round of those starts, and only where that gave a new or lower form. A hop moves an O or H by over 1.5 Å to another site, or changes what an H is bonded to. It keeps any trapped electrons at every minimum and saddle on its way, and in r²SCAN has a barrier back of at least 0.15 eV. Its barrier is r²SCAN's highest saddle over the start, with no zero-point energy or correction for images. Where it has several, those within 0.1 eV of that one were tested too, and some lower ones, as where its prefactor is large. Its rate adds the waiting time over any of them that lengthens the wait by a quarter or more in some method. An untested one may still be the slowest. A rate is along that one way, and counts no time in any minimum but the start. A hop's end may fall further. A single hop may be undone, so these aren't the activation energies of diffusion. Climbing-image nudged elastic bands (NEBs) ran towards the likeliest neighbouring minima. A saddle was sought at each hump, and any that converged was relaxed down both sides, until saddles, or NEBs with no hump, joined the two ends, or a few rounds had run. The lowest hops found are given, with each sort of end in turn. Rates are from harmonic transition-state theory with quantum modes and no thermal expansion, times Skodje and Truhlar's tunnelling factor for a parabolic barrier. A prefactor is one saddle's rate divided by exp(−barrier/kT), so it includes the zero-point energy, which the barrier leaves out. Every method's rate has r²SCAN's prefactor, in which any other mode within 15 cm⁻¹ of zero counts as 15. The modes are the whole cell's, at the lower cutoff. Structures and charges are r²SCAN's. In, Ga and Zn count as bonded to O within 2.65, 2.35 and 2.5 Å, and to H within 2.45, 2.2 and 2.25. A bond to O is broken or made if it passes that by 0.15 Å on both sides. Coordinates are in Å from the O, the vacant site, the H or the middle of two H.", "film's_making": "The film is modelled by 8 cubic, periodic and stoichiometric cells of 168 atoms, with no surface and no hydrogen of their own. A learned potential cooled each from a melt, at 10 K/ps from 1,900 to 700 K, in a swollen box that it then released, which left it less dense, with wider voids. r²SCAN relaxed the cells to zero pressure, though a cube keeps a shear stress of about 1 GPa, and aged them: it put a vacancy (neutral, and +2) or a proton at each O, or a hydride beside each metal atom, relaxed, undid that and relaxed again, and kept any form that was over 0.04 eV lower with no O–O or metal–metal bond. A wider search can still find lower ones. A sputtered or ALD film isn't made so, and its structure may differ.", "known_errors": "At 34 sites r²SCAN's search was repeated with twice the effort and another seed. Of their 50 lowest barriers, 37 stayed within 0.05 eV. The rest moved by a median of 24%, and three several-fold, mostly as the defect began in another form. At the full cutoff and with opposite finite differences, 12 hops' r²SCAN prefactors moved by 0.08 of a decade (root mean square; 20%), but the harmonic approximation itself wasn't tested. Converged again in cells eight times as large, in r²SCAN at the lower cutoff, 61 barriers moved by 0.10 eV (root mean square; 12% of their mean), and most where the defect rearranges the film widely. Nine more had saddles whose filled level lay over r²SCAN's conduction edge or within 0.3 eV of it, and at least four of those ionised. Even with their electrons kept at the defect, the nine fell by 25% on average (17% in HSE06 at those structures), and two by over 75%. At the same structures, 31 r²SCAN barriers differed in VASP by 0.05 eV (root mean square; 6%). Against the RPA at the same structures, 36 barriers of defects with H were on average 12% lower in r²SCAN, and 7 to 8% in HSE06 and DD-PBE0, while HISS's scattered by 12%. For 24 of bare vacancies, the root mean square difference was 5% in HSE06 and DD-PBE0, 10% in r²SCAN and 14% in HISS.", "lab_check": "We found no measured barrier or rate that is known to be this defect's, so these values are unchecked. Models of films' anneals and transistors' drift that were built on like calculations have missed their tests against measurements.", "cell": {"atoms": "In24 Ga24 Zn24 O96", "side_Å": 13.16, "film's_density_g/cm³": 5.53}, "site": "cell 4, site 130 (In2GaZn), an O that was chosen at random, apart from its cell's others", "charges": [{"charge": "+1", "start": {"vacant_O_site_in_the_perfect_film": {"its_metals_(and_how_many_O_each_has)": "Ga at 1.86 Å (4 O), Zn at 1.94 Å (4 O), In at 2.32 Å (6 O), In at 2.40 Å (6 O)", "Bader_charge_e": -1.31, "electron's_potential_energy_over_the_mean_at_O_eV": -0.0}, "hydrogen_is": "H on metal", "hydrogen": [{"nearest_O_Å": 2.666, "its_metals": "Ga at 1.67 Å (3 O), Zn at 1.77 Å (3 O)", "Bader_charge_e": -0.47}]}, "search": "36 relaxations at neighbouring places, 21 NEBs and 28 saddles", "ionising": "It can give electrons to the conduction band, as it becomes a hydroxyl. In r²SCAN the lowest such way found has its top 1.85 eV over the start. That is only an upper bound, and has no rate, since the band lies well over its true edge at this k-point.", "hops": [{"hop": "from H on metal to a hydroxyl", "saddles_on_the_way": 1, "H_moves_Å": [2.35], "film's_change": {"furthest_move": "O by 0.84 Å", "move_over_0.5_Å": "1 O", "bonds_broken": "1 In–O"}, "saddle": {"its_unstable_mode_moves_most": "H", "hydrogen": [{"nearest_O_Å": 1.436, "next_O_Å": 2.63, "between_those_O_Å": 2.86, "nearest_O's_metals": "In at 2.13 Å (5 O), In at 2.16 Å (6 O), In at 2.24 Å (5 O)", "its_metals": "Ga at 1.85 Å (3 O), Zn at 1.90 Å (3 O)", "Bader_charge_e": -0.04}], "atoms_within_3.5_Å_of_the_moving_H_xyz": "H 0.00 0.00 0.00; O -1.33 0.16 0.52; Ga 0.51 1.73 -0.37; Zn 1.53 -0.85 -0.71; In -0.56 0.67 2.47; O -0.76 1.84 -1.72; O 0.12 2.42 1.32; O 0.67 -1.15 2.57; O 0.71 -2.00 -2.04; In -2.58 1.29 -0.96; In -2.80 -1.23 1.20; O -1.72 -2.81 0.26; O 2.60 -2.20 0.52", "imaginary_wavenumber_cm⁻¹": 1240}, "end": {"hydrogen_is": "a hydroxyl", "hydrogen": [{"nearest_O_Å": 0.974, "next_O_Å": 2.15, "between_those_O_Å": 2.79, "nearest_O's_metals": "In at 2.19 Å (6 O), In at 2.19 Å (6 O), In at 2.34 Å (5 O)", "Bader_charge_e": 0.59}], "trapped_electrons": {"of_the_highest_filled_level": "Ga with 3 O has 21% (and gains 0.69 e), Zn with 3 O has 19% (and gains 0.41 e)", "closest_of_those_metals": "Ga–Zn at 2.56 Å, against 3.39 in the perfect film"}}, "end_over_the_start_eV": {"r²SCAN": 0.14, "HSE06": 0.09, "DD-PBE0": 0.14, "HISS": 0.26, "HSE06, relaxed": 0.12}, "barrier_eV": {"r²SCAN": 1.18, "HSE06": 1.25, "DD-PBE0": 1.33, "HISS": 1.51, "HSE06, relaxed": 1.28}, "barrier's_range_across_methods": {"eV": 0.33, "percent_of_their_mean": 25}, "zero-point_change_eV": -0.08, "rates": {"100 °C": {"prefactor_THz": 120.0, "log10_of_the_rate_per_second": {"r²SCAN": -1.9, "HSE06": -2.8, "DD-PBE0": -3.8, "HISS": -6.3, "HSE06, relaxed": -3.2}, "range_in_decades": 4.4, "H's_rate_over_D's": 3.7}, "250 °C": {"prefactor_THz": 37.0, "log10_of_the_rate_per_second": {"r²SCAN": 2.2, "HSE06": 1.6, "DD-PBE0": 0.8, "HISS": -1.0, "HSE06, relaxed": 1.2}, "range_in_decades": 3.2, "H's_rate_over_D's": 2.1}, "400 °C": {"prefactor_THz": 24.0, "log10_of_the_rate_per_second": {"r²SCAN": 4.5, "HSE06": 4.0, "DD-PBE0": 3.5, "HISS": 2.1, "HSE06, relaxed": 3.8}, "range_in_decades": 2.4, "H's_rate_over_D's": 1.8}}}, {"hop": "from H on metal to a hydroxyl", "saddles_on_the_way": 1, "H_moves_Å": [2.76], "film's_change": {"furthest_move": "O by 0.41 Å", "bonds_broken": "1 In–O"}, "saddle": {"its_unstable_mode_moves_most": "H", "hydrogen": [{"nearest_O_Å": 1.436, "next_O_Å": 2.74, "between_those_O_Å": 2.91, "nearest_O's_metals": "Ga at 1.84 Å (4 O), Zn at 2.18 Å (4 O), In at 2.35 Å (6 O)", "its_metals": "Zn at 1.91 Å (3 O), Ga at 2.13 Å (3 O)", "Bader_charge_e": 0.01}], "atoms_within_3.5_Å_of_the_moving_H_xyz": "H 0.00 0.00 0.00; O -0.16 -0.67 1.26; Zn 0.79 -0.66 -1.61; Ga -0.28 1.81 -1.09; Ga 1.51 -1.44 1.40; In -1.58 1.14 1.72; O 1.82 -2.01 -0.40; O -0.76 2.69 0.49; O -2.93 0.91 0.06; O 2.58 0.12 -2.06; O 2.21 2.26 1.17; O -1.53 1.75 -2.47; In 2.66 1.91 -0.87; O -0.11 -1.70 -2.95; Zn -1.45 -1.82 2.59", "imaginary_wavenumber_cm⁻¹": 1315}, "end": {"hydrogen_is": "a hydroxyl", "hydrogen": [{"nearest_O_Å": 0.984, "next_O_Å": 2.09, "between_those_O_Å": 3.0, "nearest_O's_metals": "Ga at 1.87 Å (4 O), Zn at 2.09 Å (4 O)", "Bader_charge_e": 0.6}], "trapped_electrons": {"of_the_highest_filled_level": "Ga with 3 O has 22% (and gains 0.72 e), Zn with 3 O has 19% (and gains 0.41 e)", "closest_of_those_metals": "Ga–Zn at 2.56 Å, against 3.39 in the perfect film"}}, "end_over_the_start_eV": {"r²SCAN": 0.15, "HSE06": 0.06, "DD-PBE0": 0.09, "HISS": 0.17, "HSE06, relaxed": 0.07}, "barrier_eV": {"r²SCAN": 1.34, "HSE06": 1.4, "DD-PBE0": 1.47, "HISS": 1.69, "HSE06, relaxed": 1.4}, "barrier's_range_across_methods": {"eV": 0.35, "percent_of_their_mean": 24}, "zero-point_change_eV": -0.11, "rates": {"100 °C": {"prefactor_THz": 810.0, "log10_of_the_rate_per_second": {"r²SCAN": -3.2, "HSE06": -4.0, "DD-PBE0": -5.0, "HISS": -8.0, "HSE06, relaxed": -4.0}, "range_in_decades": 4.8, "H's_rate_over_D's": 4.6}, "250 °C": {"prefactor_THz": 190.0, "log10_of_the_rate_per_second": {"r²SCAN": 1.4, "HSE06": 0.8, "DD-PBE0": 0.1, "HISS": -2.0, "HSE06, relaxed": 0.8}, "range_in_decades": 3.4, "H's_rate_over_D's": 2.3}, "400 °C": {"prefactor_THz": 110.0, "log10_of_the_rate_per_second": {"r²SCAN": 4.0, "HSE06": 3.6, "DD-PBE0": 3.0, "HISS": 1.4, "HSE06, relaxed": 3.6}, "range_in_decades": 2.6, "H's_rate_over_D's": 1.9}}}, {"hop": "H moves among the metals", "saddles_on_the_way": 2, "H_moves_Å": [3.64], "film's_change": {"furthest_move": "Ga by 1.38 Å", "move_over_0.5_Å": "1 Ga, 5 O and 1 Zn", "bonds_broken": "1 In–O and 1 Zn–O", "bonds_made": "1 Ga–O and 1 Zn–O"}, "saddle": {"its_unstable_mode_moves_most": "H", "hydrogen": [{"nearest_O_Å": 2.438, "its_metals": "Ga at 1.75 Å (4 O), Zn at 2.12 Å (3 O)", "Bader_charge_e": -0.43}], "atoms_within_3.5_Å_of_the_moving_H_xyz": "H 0.00 0.00 0.00; Ga -0.25 1.09 -1.35; Zn 1.50 -1.37 0.60; O 0.78 -0.24 -2.30; O -0.97 2.27 0.12; O 0.64 -2.56 -0.54; O -1.47 -0.16 2.27; In -2.47 0.97 0.80; O 3.16 -0.41 0.46; O 0.92 2.39 -1.97; Ga 1.08 -2.03 -2.29; Ga 0.08 2.91 1.47; O 1.82 2.69 0.86; O -1.78 1.37 -2.59", "imaginary_wavenumber_cm⁻¹": 297}, "end": {"hydrogen_is": "H on metal", "hydrogen": [{"nearest_O_Å": 2.523, "its_metals": "Ga at 1.75 Å (4 O), In at 1.92 Å (5 O)", "Bader_charge_e": -0.46}]}, "end_over_the_start_eV": {"r²SCAN": 0.78, "HSE06": 0.86, "DD-PBE0": 0.86, "HISS": 0.9, "HSE06, relaxed": 0.89}, "barrier_eV": {"r²SCAN": 1.85, "HSE06": 1.94, "DD-PBE0": 1.98, "HISS": 2.09, "HSE06, relaxed": 1.97}, "barrier's_range_across_methods": {"eV": 0.24, "percent_of_their_mean": 12}, "zero-point_change_eV": -0.06, "rates": {"100 °C": {"prefactor_THz": 53.0, "log10_of_the_rate_per_second": {"r²SCAN": -11.2, "HSE06": -12.4, "DD-PBE0": -13.0, "HISS": -14.5, "HSE06, relaxed": -12.9}, "range_in_decades": 3.2, "H's_rate_over_D's": 1.7}, "250 °C": {"prefactor_THz": 38.0, "log10_of_the_rate_per_second": {"r²SCAN": -4.2, "HSE06": -5.1, "DD-PBE0": -5.5, "HISS": -6.5, "HSE06, relaxed": -5.4}, "range_in_decades": 2.3, "H's_rate_over_D's": 1.4}, "400 °C": {"prefactor_THz": 33.0, "log10_of_the_rate_per_second": {"r²SCAN": -0.3, "HSE06": -1.0, "DD-PBE0": -1.3, "HISS": -2.1, "HSE06, relaxed": -1.2}, "range_in_decades": 1.8, "H's_rate_over_D's": 1.4}}}]}], "note_on_the_runs": "A run of rough relaxations has up to four, with the time of all and the steps of the longest.", "run_times": ["rough r²SCAN relaxations of a search, in our DFT code, 9 runs (168 atoms): 326 to 560 s each on 8 vCPUs (AMD EPYC).", "rough r²SCAN bands, with their saddles and descents, in our DFT code, 21 runs (168 atoms): 374 to 1,565 s each on 8 vCPUs (AMD EPYC).", "r²SCAN saddle search and single point, in our DFT code, 4 runs (168 atoms): 293 to 379 s each on 8 vCPUs (AMD EPYC).", "single points in HSE06, DD-PBE0, HISS, with the search for lower states, in our DFT code, 6 runs (168 atoms): 44 to 82 s each on one H200.", "HSE06 saddle search and single point, in our DFT code, 3 runs (168 atoms): 32 to 36 s each on one H200.", "r²SCAN relaxation and single point, in our DFT code, 3 runs (168 atoms): 230 to 294 s each on 8 vCPUs (AMD EPYC).", "HSE06 relaxation and single point, in our DFT code, 3 runs (168 atoms): 23 to 32 s each on one H200.", "the whole cell's rough r²SCAN force constants, by finite differences, in our DFT code, 4 runs (168 atoms): 162 to 209 s each on one H200."]}